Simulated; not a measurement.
{"property": "how strain changes a point defect's energies", "host": "germanium", "formula": "Ge", "defect": "Os on a site of Ge", "symbol": "Os_Ge", "method": "Plane-wave PAW DFT, in a supercell of 256 sites with one k-point away from Γ, Gaussian smearing of 0.01 eV and no symmetry, at 0 K and without vibrations, dispersion or spin–orbit coupling. Each charge starts from its own lowest site, structure and spin, which a search of many sites, rebonded shapes and random moves had found in r²SCAN and HSE06, without strain. HSE06 relaxed the atoms to 0.005 eV/Å without strain, and to 0.01 at each strain of the series. DD-r²SCAN, r²SCAN and HSEsol each moved the atoms again, without strain. Each method has its own lattice and elastic constants, and its cutoff's middle is 390 eV in HSE06, 570 eV in DD-r²SCAN, 570 eV in r²SCAN and 570 eV in HSEsol. DD-r²SCAN is a dielectric-dependent global hybrid on r²SCAN, whose 5.8% of exact exchange is the inverse of r²SCAN's optical permittivity. Each relaxed cell was searched for lower electronic states, with an open shell's net spin held. A strained one starts from the unstrained structure and magnetic order, so another form may come lower under strain. Dipoles come from the stress less the perfect supercell's, averaged over the defect's own symmetry. Charged formation energies have Kumagai and Oba's correction, with r²SCAN's static permittivity and its slope in the strain. Their dipoles take the band edge's own slope, in place of the program's estimated offset.", "known_error": "Against measurements, and as a share of their mean size, HSE06 missed the volumes of 12 dopants in Si, Ge, GaAs and diamond by 20% on average, the pressure shifts of 16 levels in Si, Ge, GaAs and InP by 19%, and the traceless dipoles of 6 defects in Si and diamond by 26%, with every clear sign right. Most of those levels' shifts are largely the band's own. No other host was checked, and so no oxide or nitride.", "definitions": "Strain and stress are positive in tension. The conventional cell's a lies along x and its b in the plane of x and y, and tensors are listed as xx, yy, zz, yz, xz and xy. The elastic dipole is minus the formation energy's slope in the strain, with the atoms' chemical potentials fixed. The relaxation volume is that energy's slope in the pressure, where 1 Å³ is 6.24 meV/GPa. It's the crystal's change of volume at a fixed number of sites. An atom's listed neighbours are only its nearest, and may leave out bonds that are over about a tenth longer. A charged defect's values depend on where its electrons go, and have the Fermi level tied to the valence band's top unless they name the conduction band. Where a strain splits either edge, dipoles and slopes take its mean, while the series takes the highest valence state and the lowest conduction one. Germanium's gap and conduction edge are taken at L, as in the real crystal, though a method can put Γ lower. Under biaxial strain the crystal is a film on the named plane with a free face, and under uniaxial stress a bar along the named direction with free sides, both by linear elasticity. Slopes are for the printed orientation under each equivalent plane or direction. The series takes at each sign the one that lowers the energy most, as if the defect could turn. Each charge is oriented and turned by itself, so the difference of two charges' printed slopes needn't be a level's.", "notes": ["In this host relaxation volumes, and the slopes that follow from them, depend on the supercell's size. In r²SCAN a larger supercell changed 9 of 13 tested states' relaxation volumes in this host by 12 to 36%.", "r²SCAN has no value for the charge -1, since a carrier spread over the supercell."], "host_crystal": {"space_group": "Fd-3m", "a_b_c_Å": {"HSE06": [5.686, 5.686, 5.686], "DD-r²SCAN": [5.667, 5.667, 5.667], "r²SCAN": [5.676, 5.676, 5.676], "HSEsol": [5.635, 5.635, 5.635]}, "volume_per_atom_Å3": {"HSE06": 22.98, "DD-r²SCAN": 22.75, "r²SCAN": 22.86, "HSEsol": 22.37}, "bulk_modulus_GPa": {"HSE06": 72, "DD-r²SCAN": 74, "r²SCAN": 72, "HSEsol": 78}, "elastic_constants_in_HSE06_GPa": {"C11": 128, "C12": 44, "C44": 68}, "band_gap_eV": {"HSE06": 0.74, "DD-r²SCAN": 0.67, "r²SCAN": 0.43, "HSEsol": 0.77}, "gap_under_pressure_meV_per_GPa": {"HSE06": 50.6, "DD-r²SCAN": 48.4, "r²SCAN": 46.5, "HSEsol": 48.9}, "dipole_to_add_per_unit_charge_for_the_conduction_band_in_HSE06_eV": [3.7, 3.7, 3.7, 0.0, 0.0, 0.0]}, "states": [{"charge": 0, "net_spin_μB": 0, "structure_in_HSE06": {"point_group_within_0.04_Å": "-43m", "in_words": "One Os has 4 Ge at 2.38 Å, and lies on a site of Ge, which in the perfect crystal has 4 neighbours at a mean 2.46 Å.", "nearest_atoms_Å": ["Os 0.00 0.00 0.00", "Ge 1.38 -1.38 -1.38", "Ge -1.38 1.38 -1.38", "Ge -1.38 -1.38 1.38", "Ge 1.38 1.38 1.38"]}, "Bader_charges_and_volumes_in_HSE06": "Os -0.55 e and 27.1 Å³", "elastic_dipole_eV": {"HSE06": [-1.6, -1.6, -1.6, 0.0, 0.0, 0.0], "DD-r²SCAN": [-1.4, -1.4, -1.4, 0.0, 0.0, 0.0], "r²SCAN": [-1.4, -1.4, -1.4, 0.0, 0.0, 0.0], "HSEsol": [-1.7, -1.7, -1.7, 0.0, 0.0, 0.0]}, "relaxation_volume_Å3": {"HSE06": -3.7, "DD-r²SCAN": -3.1, "r²SCAN": -3.1, "HSEsol": -3.4}, "slopes_of_the_formation_energy": {"meV_per_%_of_biaxial_strain": {"(0 0 1), (0 1 0), (1 0 0)": {"HSE06": 22, "DD-r²SCAN": 19, "r²SCAN": 18, "HSEsol": 21}}, "meV_per_%_of_strain_under_uniaxial_stress": {"[1 1 0], [1 -1 0], [1 0 -1], [0 1 1], [1 0 1], [0 1 -1]": {"HSE06": 11, "DD-r²SCAN": 9, "r²SCAN": 9, "HSEsol": 10}}}}, {"charge": -1, "net_spin_μB": 1, "structure_in_HSE06": {"point_group_within_0.04_Å": "mm2", "in_words": "One Os has 4 Ge at 2.36 to 2.38 Å, and lies on a site of Ge, which in the perfect crystal has 4 neighbours at a mean 2.46 Å. The largest moments, in μB, are 0.37 on Os.", "nearest_atoms_Å": ["Os 0.00 0.00 0.00", "Ge -1.33 1.44 -1.33", "Ge 1.33 1.44 1.33", "Ge 1.45 -1.22 -1.45", "Ge -1.44 -1.22 1.45"]}, "Bader_charges_and_volumes_in_HSE06": "Os -0.57 e and 27.1 Å³", "elastic_dipole_eV": {"HSE06": [0.1, -2.6, 0.1, 0.0, -3.2, 0.0], "DD-r²SCAN": [0.4, -2.1, 0.4, 0.0, -2.7, 0.0], "HSEsol": [0.0, -2.7, 0.0, 0.0, -3.2, 0.0]}, "relaxation_volume_Å3": {"HSE06": -1.7, "DD-r²SCAN": -0.9, "HSEsol": -1.8}, "relaxation_volume_with_the_Fermi_level_at_the_conduction_band_Å3": {"HSE06": -9.8, "DD-r²SCAN": -8.6, "HSEsol": -9.6}, "slopes_of_the_formation_energy": {"meV_per_%_of_biaxial_strain": {"(0 0 1), (1 0 0)": {"HSE06": 25, "DD-r²SCAN": 19, "HSEsol": 27}, "(0 1 0)": {"HSE06": -20, "DD-r²SCAN": -23, "HSEsol": -21}}, "meV_per_%_of_strain_under_uniaxial_stress": {"[1 1 0], [1 -1 0], [0 1 1], [0 1 -1]": {"HSE06": 12, "DD-r²SCAN": 10, "HSEsol": 13}, "[1 0 -1]": {"HSE06": -42, "DD-r²SCAN": -38, "HSEsol": -43}, "[1 0 1]": {"HSE06": 22, "DD-r²SCAN": 16, "HSEsol": 23}}}}], "levels": [{"transition": "(0/-1)", "notes": ["In HSE06, DD-r²SCAN and HSEsol it lies outside the gap."], "above_the_valence_band_eV": {"HSE06": 0.8, "DD-r²SCAN": 0.75, "HSEsol": 0.79}, "growth_of_its_distance_from_the_valence_band_meV_per_GPa": {"HSE06": 12, "DD-r²SCAN": 14, "HSEsol": 10}, "growth_of_its_distance_from_the_conduction_band_meV_per_GPa": {"HSE06": 39, "DD-r²SCAN": 35, "HSEsol": 39}}], "agreement_of_the_methods": "Each of the defect's volumes and slopes has 3 to 4 methods. Of the 12 that aren't close to zero, they agree on every sign, and their range is a median 15% of the largest size. They agree on the order of the charges' volumes.", "series_in_HSE06": {"hydrostatic_pressure": {"volume_change_%": [-1.5, 0.0, 1.5], "pressure_GPa": [1.13, 0.0, -1.04], "band_gap_eV": [0.796, 0.74, 0.686], "charge_0": {"change_in_formation_energy_meV": [-24, 0, 25], "mean_distance_from_Os_to_its_4_nearest_Ge_Å": [2.375, 2.382, 2.389]}, "charge_-1": {"change_in_formation_energy_meV": [-12, 0, 11], "mean_distance_from_Os_to_its_4_nearest_Ge_Å": [2.364, 2.371, 2.377]}, "(0/-1)_above_the_valence_band_eV": [0.809, 0.797, 0.783], "notes": ["At -1.5%, 0 and +1.5%, (0/-1) lies in the conduction band, so the charge -1 isn't stable in the gap there, though the supercell holds it."]}, "biaxial_strain_on_(0 0 1)_unless_another_is_named": {"strain_%": [-2.0, -1.0, 0.0, 1.0, 2.0], "stress_GPa": [-3.05, -1.47, 0.0, 1.36, 2.62], "volume_change_per_unit_strain": 1.3, "band_gap_eV": [0.715, 0.735, 0.74, 0.598, 0.45], "rise_of_the_valence_top_beyond_its_mean_slope_meV": [101, 48, 0, 91, 179], "what_spin–orbit_coupling_would_add_to_that_rise_meV": [1, 0, 0, -35, -54], "charge_0": {"change_in_formation_energy_meV": [-54, -24, 0, 19, 34], "mean_distance_from_Os_to_its_4_nearest_Ge_Å": [2.369, 2.375, 2.382, 2.388, 2.394]}, "charge_-1": {"plane": ["(0 0 1)", "(0 0 1)", null, "(0 1 0)", "(0 1 0)"], "change_in_formation_energy_meV": [-211, -88, 0, -112, -224], "mean_distance_from_Os_to_its_4_nearest_Ge_Å": [2.36, 2.365, 2.371, 2.377, 2.383]}, "(0/-1)_above_the_valence_band_eV": [0.641, 0.733, 0.797, 0.665, 0.538], "notes": ["At 0, +1% and +2%, (0/-1) lies in the conduction band, so the charge -1 isn't stable in the gap there, though the supercell holds it."]}, "uniaxial_stress_along_[1 1 0]_unless_another_is_named": {"strain_%": [-1.0, 0.0, 1.0], "stress_GPa": [-1.42, 0.0, 1.35], "volume_change_per_unit_strain": 0.64, "band_gap_eV": [0.639, 0.74, 0.616], "rise_of_the_valence_top_beyond_its_mean_slope_meV": [68, 0, 44], "what_spin–orbit_coupling_would_add_to_that_rise_meV": [-27, 0, -12], "charge_0": {"change_in_formation_energy_meV": [-12, 0, 9], "mean_distance_from_Os_to_its_4_nearest_Ge_Å": [2.379, 2.382, 2.385]}, "charge_-1": {"direction": ["[1 0 1]", null, "[1 0 -1]"], "change_in_formation_energy_meV": [-93, 0, -86], "mean_distance_from_Os_to_its_4_nearest_Ge_Å": [2.368, 2.371, 2.374]}, "(0/-1)_above_the_valence_band_eV": [0.715, 0.797, 0.701], "notes": ["At -1%, 0 and +1%, (0/-1) lies in the conduction band, so the charge -1 isn't stable in the gap there, though the supercell holds it."]}}, "run_times": ["HSE06 relaxation and search for lower states of the perfect supercell, in the DFT code (256 atoms): 84 s on one H200.", "HSE06 relaxation and search for lower states, in the DFT code, 2 runs (256 atoms): 117 to 206 s each on one H100.", "HSE06 relaxations and searches for lower states under strain of the perfect supercell, in the DFT code, 6 runs (256 atoms): 146 to 286 s each on one H200.", "HSE06 relaxations and searches for lower states under strain, in the DFT code, 2 runs (256 atoms): 787 to 875 s each on one H100.", "DD-r²SCAN relaxation and search for lower states of the perfect supercell, in the DFT code (256 atoms): 132 s on one H200.", "DD-r²SCAN relaxation and search for lower states, in the DFT code, 2 runs (256 atoms): 168 to 194 s each on one H100.", "r²SCAN relaxation and search for lower states of the perfect supercell, in the DFT code (256 atoms): 295 s on 32 vCPUs (AMD EPYC).", "r²SCAN relaxation and search for lower states, in the DFT code, 2 runs (256 atoms): 712 to 3,204 s each on 32 vCPUs (AMD EPYC, Intel Xeon).", "HSEsol relaxation and search for lower states of the perfect supercell, in the DFT code (256 atoms): 139 s on one H200.", "HSEsol relaxation and search for lower states, in the DFT code, 2 runs (256 atoms): 188 to 198 s each on one H100."]}